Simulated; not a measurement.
{"formula": "LiRaYO3", "space_group": "Cmcm", "property": "effective masses", "method": {"name": "r²SCAN without spin–orbit coupling or phonons, as the bare bands' conductivity masses, averaged over each edge's carriers at 300 K", "program": "The DFT code and BoltzTraP2 26.3.1", "known_error": "In our tests against HSE06 with spin–orbit coupling, r²SCAN's mean masses were 8% off for the electrons of 12 semiconductors and 13% off for the holes of nine, which were mostly too light."}, "notes": ["A carrier's mass is the harmonic mean over directions.", "The distance to the next band is the least at one k-point, among the states within 0.1 eV of the edge.", "Spin–orbit coupling on its heavy atoms can change the masses markedly.", "Coordinates of k are in the reciprocal axes of the conventional cell.", "The remaining notes are on the crystal's structure and ground state.", "Nearly all the compounds of Ra from which the hull is built are copies of like elements' compounds, so a missing competing phase is likelier than usual.", "The gap in r²SCAN is typically 20 to 30% too narrow, by our tests."], "values": {"electron_mass_mₑ": 0.53, "electron_masses_by_direction_mₑ": {"along a": 0.28, "along b": 0.79, "along c": 1.1}, "electron_density_of_states_mass_mₑ": 0.63, "effective_density_of_conduction_states_at_300_K_per_cm3": 1.3e+19, "conduction_bottom_at": "zone-boundary point k = (0, 1, 0)", "distance_to_the_next_conduction_band_eV": 0.73, "hole_mass_mₑ": 2.5, "hole_masses_by_direction_mₑ": {"along a": 2.0, "along b": 2.5, "along c": 3.3}, "hole_density_of_states_mass_mₑ": 3.9, "effective_density_of_valence_states_at_300_K_per_cm3": 1.9e+20, "valence_top_at": "Γ", "distance_to_the_next_valence_band_eV": 0.0}, "structure": {"cell": {"a": 3.535, "b": 11.868, "c": 8.719}, "sites": [["Li", "4c", 0, 0.466, 0.25], ["Ra", "4c", 0, 0.7392, 0.25], ["Y", "4a", 0, 0, 0], ["O", "4c", 0, 0.051, 0.25], ["O", "8f", 0, 0.3827, 0.0634]], "relaxed_in": "r²SCAN", "starting_structure": "a guess, made by putting other elements into another crystal's structure, with its cell estimated from like compounds, by learned potentials and a fit to DFT's volumes"}, "ground_state": {"method": "r²SCAN", "program": "dft", "energy_above_hull_meV_per_atom": 0, "magnetic_order": "none"}, "run_times": {"this_property": ["r²SCAN single point with band energies, 2 runs (12 atoms, 81 k-points): 23 s (bands at 58 k-points) and 24 s (bands at 66 k-points) on 4 vCPUs (Intel Xeon).", "r²SCAN single point with band energies, 4 runs (12 atoms, 81 k-points): from 10 s to 20 s (both of those: bands at 320 k-points) on 16 vCPUs, summing to 64 s.", "BoltzTraP2, band interpolation and Boltzmann transport (12 atoms, 8 bands, 620 irreducible k-points): 24 s on 4 vCPUs (Intel Xeon).", "Together these used 22 vCPU-minutes."]}}